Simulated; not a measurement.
{"material": "P4/mmm TiAlN₂(001) [rock salt (100)] on P4₃2₁2 Cu₂S(101)", "family": "metals on semiconductors and insulators", "design": {"substrate": "Cu2S", "film": "TiAlN2", "fit": 1}, "method": "One abrupt interface between two stoichiometric slabs in vacuum, at 0 K, with the film strained to the substrate. Indices are on the axes of each space group's standard setting. Each crystal was relaxed beforehand in r²SCAN+rVV10 in VASP. The learned potential PET-MAD ranked its faces and endings, and with D3 chose the arrangement, and but for magnetic metals and some other magnets set the film's thinning and inner displacements and each slab's far face, which DFT holds as they are. r²SCAN+rVV10 in our DFT code (PAW, 480 eV, dipole correction) relaxed up to 6 Å on each side of the interface, and the same atoms of each slab alone, for up to three pairs of endings. The values are those of the pair with the highest work of separation less the cost of its two cuts, which is the potential's less what the bare slabs gain in DFT. Band edges are those of the unstrained bulk crystals in HSE06, plus any spin–orbit shift from r²SCAN in VASP, lined up by the atoms' potentials in each slab's middle, and followed to the interface along any field there.", "check_against_measurements": {"summary": "The barriers were compared with published measurements on 249 pairs, whatever face was measured and with a pair's two barriers related by its measured gap, and were 0.45 eV off for electrons and 0.53 for holes (root mean square), with the largest misses on wide gaps. Their differences between two substrates under one metal beat predicting none, though for electrons only narrowly without the gaps of over 5 eV, but those between two metals on one substrate didn't: they were 0.44 eV off against 0.38, though 70% of those measured at 0.2 eV or more had the right sign. The works were compared with those of 62 pairs, mostly from liquid drops on ceramics or glass and then raised by 28% (the median by which the solid metals' calculated surface energies exceed their liquids' measured surface tensions), and were 0.76 J/m² too high on average, most of all on nitrides, SiC and diamond, and their differences were worse than predicting none (1.04 against 0.54 J/m²). The dipole is unchecked. Where two metals' barriers were calculated to differ by 0.65 eV or more, the measured difference was typically a third of that, so a ranking of metals is the calculation's, and may not hold in real contacts. The 25 electron barriers that were calculated at 0.6 eV or less, with 1.5 eV or more for holes, were 0.5 eV too low on average. About a fifth of the library was added after this comparison: most of its magnets, ordered alloys and semimetals, every crystal of over 24 atoms, and those with Pr, Nd or a noble gas. Eleven electron barriers with those metals, seven of them Cr's, were then 0.77 eV off, or 0.43 without Cr on BN, which was 2.2 eV too low. Three more were stopped unfinished.", "properties": {"electron barrier": {"bar": "missed, with an error in a change of substrate of 0.63 eV, against a bar of 0.40 and 1.31 for predicting no change", "least_change_taken_as_resolved": "0.65 eV"}, "hole barrier": {"bar": "missed, with an error in a change of substrate of 0.80 eV, against a bar of 0.40 and 1.71 for predicting no change", "least_change_taken_as_resolved": "0.8 eV"}}, "failed": {"a barrier's change between two metals on one substrate": "an error of 0.44 eV, against a bar of 0.40 and 0.38 for predicting no change", "work of separation": "an error in a change of 1.04 J/m², against a bar of 0.45 and 0.54 for predicting no change"}}, "known_limit": "Against measurements of liquid metals on crystals with a gap, this method's works of separation did worse than predicting no change. They are those of ideal, clean faces, and can be many times the measured ones, above all on diamond, SiC and nitrides.", "warnings": ["Under this face, TiAlN₂'s ordered cell has planes with unlike shares of Al and Ti, where a random alloy's are alike. So its bare levels and the values belong to this ordering and ending, and needn't be the alloy's.", "TiAlN₂ is a small ordered cell, which stands for a crystal whose mixed atoms are usually disordered.", "Nothing tests how far the two crystals would react in time, or whether this interface could be grown. Other faces, endings or oxygen contents can give very different values."], "caution": "Some of these results are doubtful; see the notes after them.", "substrate": {"formula": "Cu2S", "space_group": "P4_32_12", "lattice_lengths_A": [3.968, 3.968, 11.116], "face": "(101)", "cells_in_the_ending": 1, "outer_planes_before_relaxing": "Cu, S at 0.9 Å, Cu at 1.2 Å, Cu₂ at 1.6 Å", "on_the_relaxed_bare_face": "each element's outermost atom lies at a depth of 0.0 Å for S and 0.4 Å for Cu", "hse06_gap_eV": 1.32, "r2scan_rvv10_gap_without_spin_orbit_coupling_eV": 0.51, "spin_orbit_coupling_included": true, "bare_ionisation_energy_eV": 5.53, "bare_electron_affinity_eV": 4.21}, "film": {"formula": "TiAlN2", "space_group": "P4/mmm", "lattice_lengths_A": [2.923, 2.923, 4.207], "face": "(001)", "cells_in_the_ending": 1, "outer_planes_before_relaxing": "TiN, AlN at 2.1 Å", "on_the_relaxed_bare_face": "each element's outermost atom lies at a depth of 0.0 Å for N, 0.4 Å for Ti and 2.6 Å for Al", "note": "The lattice lengths are the unstrained crystal's, and the bare levels the strained film's.", "bare_work_function_eV": 2.54}, "fit": "6 cells of TiAlN₂(001) on 1 of Cu₂S(101), with [110] along [010], in 46.8 Å² and 144 atoms; the film is strained by −4.0% and −4.8% in the plane and +4.1% along its normal", "values": {"electron_barrier_eV": 0.39, "hole_barrier_eV": 0.92, "work_of_separation_J_per_m2": 1.93, "shortest_distance_across_A": 2.3, "interface_dipole_eV": -2.07}, "standard_errors": {}, "definitions": {"electron_barrier_eV": "The substrate's conduction edge less the Fermi level.", "hole_barrier_eV": "The Fermi level less the substrate's valence edge.", "work_of_separation_J_per_m2": "The energy to part the interface into two relaxed slabs, with the film still strained.", "shortest_distance_across_A": "The shortest distance between an atom of the substrate and one of the film.", "interface_dipole_eV": "How far joining raises the film's levels against the substrate's, from where a common vacuum level puts them."}, "search": ["the learned potential PET-MAD, with D3's dispersion, relaxed 32 placings of 2 pairs of endings, and has a work of separation of 1.82 J/m² for this one", "Cu₂S ends, before relaxing and in one cell of its face, in Cu, S at 0.9 Å, Cu at 1.2 Å, Cu₂ at 1.6 Å", "TiAlN₂ ends, before relaxing and in one cell of its face, in TiN, AlN at 2.1 Å", "TiAlN₂'s indices are on its ordered cell's axes, and its (001) is the (100) face of its parent rock salt"], "other_endings": ["in the same DFT with TiAlN₂ ending in AlN, TiN at 2.1 Å, which ranks 0.89 J/m² behind: electron barrier 0.61 eV, hole barrier 0.71 eV, dipole −2.56 eV and work of separation 1.14 J/m², with a bare work function of 2.26 eV for TiAlN₂ and Al–S nearest across (its joined cell's furthest atom, of S, moved 2.24 Å; less sure, for charge in r²SCAN's own bands, a rearranged joined cell, a rearranged bare slab and a slab that may have changed form)"], "bonding": "shortest distance across 2.30 Å (Ti–S, the film's atom first); contacts within 1.17 times their covalent radii and 0.7 Å of both atoms' shortest: Ti–S 8.5 per nm² at 2.30–3.00 Å, Ti–Cu 10.7 per nm² at 2.60–3.41 Å", "structure": {"cell_A": [[3.968, 0.0, 0.0], [0.0, 11.803, 0.0], [0.0, 0.0, 48.0]], "symbols": "Cu S Cu Cu Cu S S Cu Cu Cu S Cu Cu S Cu Cu Cu S S Cu Cu Cu S Cu Cu S Cu Cu Cu S S Cu Cu Cu S Cu Cu S Cu Cu Cu S S Cu Cu Cu S Cu Cu S Cu Cu Cu S S Cu Cu Cu S Cu Cu S Cu Cu Cu S S Cu Cu Cu S Cu Al N Ti N Al N Ti N Al N Ti N Al N Ti N Al N Ti N Al N Ti N Al N Ti N Al N Ti N Al N Ti N Al N Ti N Al N Ti N Al N Ti N Al N Ti N Al N Ti N Al N Ti N Al N Ti N Al N Ti N Al N Ti N", "substrate_atoms": 72, "positions_from_the_learned_potential_A": [[0.33, 9.28, 7.08], [2.31, 8.39, 6.69], [2.37, 1.16, 7.99], [2.31, 10.47, 7.86], [3.38, 7.19, 8.13], [0.28, 11.8, 7.67], [1.91, 3.26, 8.46], [3.88, 4.15, 8.95], [1.49, 8.33, 9.22], [0.45, 1.54, 9.52], [0.52, 6.28, 9.73], [0.3, 10.56, 9.61], [2.54, 5.67, 10.58], [2.29, 9.86, 10.68], [2.27, 3.01, 10.68], [3.64, 8.0, 11.08], [1.63, 0.18, 11.38], [3.65, 1.33, 11.63], [1.97, 4.51, 12.45], [0.01, 5.6, 12.76], [1.33, 9.55, 12.77], [0.65, 2.77, 13.08], [0.01, 7.8, 13.39], [3.96, 11.73, 13.41], [1.98, 7.15, 14.32], [1.99, 11.09, 14.34], [2.64, 4.32, 14.64], [3.32, 9.34, 14.96], [1.99, 1.48, 14.96], [3.96, 2.57, 15.27], [1.97, 5.85, 16.19], [1.33, 10.88, 16.5], [0.01, 6.94, 16.5], [0.65, 4.1, 16.82], [0.01, 9.13, 17.12], [3.96, 1.27, 17.14], [1.98, 8.49, 18.06], [1.99, 0.62, 18.08], [2.64, 5.65, 18.38], [1.99, 2.81, 18.7], [3.32, 10.67, 18.7], [3.96, 3.9, 19.01], [1.97, 7.18, 19.93], [0.01, 8.27, 20.24], [1.33, 0.41, 20.24], [0.65, 5.43, 20.55], [0.01, 10.47, 20.86], [3.96, 2.6, 20.88], [1.98, 9.82, 21.79], [1.99, 1.95, 21.81], [2.64, 6.99, 22.12], [1.99, 4.15, 22.43], [3.32, 0.2, 22.43], [3.96, 5.24, 22.75], [1.54, 8.41, 23.5], [3.46, 9.46, 23.91], [1.11, 1.56, 23.87], [0.18, 6.63, 24.55], [0.19, 11.47, 24.72], [3.66, 4.07, 24.67], [2.14, 10.73, 25.76], [1.71, 3.21, 25.37], [2.02, 7.96, 25.65], [3.01, 1.37, 25.66], [1.83, 5.54, 26.1], [3.18, 5.22, 27.94], [3.06, 9.09, 27.4], [0.39, 3.54, 27.17], [1.06, 9.97, 27.94], [0.04, 7.04, 26.92], [3.66, 1.5, 27.9], [1.66, 0.5, 27.7], [1.1, 5.54, 41.23], [3.08, 5.53, 41.31], [3.09, 5.53, 39.07], [1.1, 5.53, 39.07], [1.1, 5.53, 36.91], [3.09, 5.53, 36.91], [3.09, 5.54, 34.73], [1.1, 5.54, 34.78], [1.1, 5.55, 32.55], [3.08, 5.56, 32.63], [3.08, 5.53, 30.25], [1.1, 5.54, 30.56], [1.1, 9.47, 41.23], [3.08, 9.47, 41.31], [3.09, 9.47, 39.07], [1.1, 9.47, 39.07], [1.1, 9.47, 36.91], [3.09, 9.47, 36.91], [3.08, 9.47, 34.74], [1.1, 9.47, 34.82], [1.1, 9.49, 32.46], [3.08, 9.47, 32.67], [3.07, 9.48, 29.84], [1.09, 9.46, 30.45], [3.09, 7.5, 41.23], [1.1, 7.5, 41.31], [1.1, 7.5, 39.07], [3.09, 7.5, 39.07], [3.09, 7.5, 36.91], [1.1, 7.5, 36.91], [1.1, 7.51, 34.74], [3.09, 7.5, 34.8], [3.08, 7.54, 32.49], [1.1, 7.52, 32.59], [1.09, 7.51, 30.47], [3.07, 7.55, 30.48], [1.1, 1.6, 41.23], [3.08, 1.6, 41.31], [3.09, 1.6, 39.07], [1.1, 1.6, 39.07], [1.1, 1.6, 36.91], [3.09, 1.6, 36.91], [3.09, 1.59, 34.73], [1.1, 1.59, 34.78], [1.11, 1.57, 32.53], [3.09, 1.57, 32.62], [3.09, 1.6, 30.25], [1.12, 1.6, 30.57], [3.09, 11.44, 41.23], [1.1, 11.44, 41.31], [1.1, 11.43, 39.07], [3.09, 11.43, 39.07], [3.09, 11.44, 36.91], [1.1, 11.44, 36.91], [1.1, 11.43, 34.75], [3.09, 11.43, 34.81], [3.09, 11.4, 32.47], [1.1, 11.41, 32.59], [1.09, 11.44, 30.31], [3.08, 11.39, 30.5], [3.09, 3.57, 41.23], [1.1, 3.57, 41.31], [1.1, 3.56, 39.07], [3.09, 3.57, 39.07], [3.09, 3.57, 36.91], [1.1, 3.57, 36.91], [1.1, 3.56, 34.74], [3.09, 3.56, 34.77], [3.09, 3.56, 32.55], [1.1, 3.56, 32.62], [1.1, 3.57, 30.51], [3.08, 3.56, 30.58]], "relaxed_positions_A": [[0.33, 9.28, 7.08], [2.31, 8.39, 6.69], [2.37, 1.16, 7.99], [2.31, 10.47, 7.86], [3.38, 7.19, 8.13], [0.28, 11.8, 7.67], [1.91, 3.26, 8.46], [3.88, 4.15, 8.95], [1.49, 8.33, 9.22], [0.45, 1.54, 9.52], [0.52, 6.28, 9.73], [0.3, 10.56, 9.61], [2.54, 5.67, 10.58], [2.29, 9.86, 10.68], [2.27, 3.01, 10.68], [3.64, 8.0, 11.08], [1.63, 0.18, 11.38], [3.65, 1.33, 11.63], [1.97, 4.51, 12.45], [0.01, 5.6, 12.76], [1.33, 9.55, 12.77], [0.65, 2.77, 13.08], [0.01, 7.8, 13.39], [3.96, 11.73, 13.41], [1.98, 7.15, 14.32], [1.99, 11.09, 14.34], [2.64, 4.32, 14.64], [3.32, 9.34, 14.96], [1.99, 1.48, 14.96], [3.96, 2.57, 15.27], [1.97, 5.85, 16.19], [1.33, 10.88, 16.5], [0.01, 6.94, 16.5], [0.65, 4.1, 16.82], [0.01, 9.13, 17.12], [3.96, 1.27, 17.14], [1.98, 8.49, 18.06], [1.99, 0.62, 18.08], [2.64, 5.65, 18.38], [1.99, 2.81, 18.7], [3.32, 10.67, 18.7], [3.96, 3.9, 19.01], [1.97, 7.18, 19.93], [0.01, 8.27, 20.24], [1.33, 0.41, 20.24], [0.65, 5.43, 20.55], [0.01, 10.47, 20.86], [3.96, 2.6, 20.88], [1.98, 9.82, 21.79], [1.99, 1.95, 21.81], [2.64, 6.99, 22.12], [1.99, 4.15, 22.43], [3.32, 0.2, 22.43], [3.96, 5.24, 22.75], [1.55, 8.43, 23.5], [3.47, 9.48, 23.89], [1.25, 1.45, 23.89], [0.27, 6.65, 24.49], [0.25, 11.43, 24.77], [3.79, 4.18, 24.8], [2.2, 10.7, 25.77], [1.83, 3.15, 25.36], [2.01, 7.96, 25.67], [3.17, 1.36, 25.73], [1.86, 5.5, 26.04], [3.12, 5.13, 27.98], [3.1, 8.94, 27.44], [0.53, 3.56, 27.21], [1.07, 9.99, 27.88], [0.01, 6.89, 26.86], [3.8, 1.53, 28.04], [1.82, 0.47, 27.71], [1.08, 5.56, 41.37], [3.06, 5.56, 41.45], [3.06, 5.56, 39.21], [1.08, 5.56, 39.21], [1.08, 5.56, 37.05], [3.06, 5.56, 37.05], [3.06, 5.57, 34.83], [1.08, 5.57, 34.88], [1.08, 5.58, 32.63], [3.06, 5.59, 32.72], [3.06, 5.56, 30.23], [1.08, 5.58, 30.6], [1.08, 9.5, 41.37], [3.06, 9.5, 41.45], [3.06, 9.49, 39.21], [1.08, 9.5, 39.21], [1.08, 9.5, 37.05], [3.06, 9.5, 37.05], [3.06, 9.5, 34.84], [1.08, 9.5, 34.95], [1.07, 9.55, 32.5], [3.06, 9.5, 32.76], [3.03, 9.51, 29.81], [1.06, 9.52, 30.48], [3.06, 7.53, 41.37], [1.08, 7.53, 41.45], [1.08, 7.53, 39.21], [3.06, 7.53, 39.21], [3.06, 7.53, 37.05], [1.08, 7.53, 37.05], [1.08, 7.54, 34.83], [3.06, 7.54, 34.9], [3.06, 7.57, 32.58], [1.08, 7.56, 32.67], [1.07, 7.56, 30.56], [3.05, 7.59, 30.58], [1.08, 1.63, 41.37], [3.06, 1.63, 41.45], [3.06, 1.63, 39.21], [1.08, 1.63, 39.21], [1.08, 1.63, 37.05], [3.06, 1.63, 37.05], [3.07, 1.62, 34.83], [1.08, 1.62, 34.88], [1.09, 1.57, 32.62], [3.07, 1.6, 32.7], [3.08, 1.64, 30.36], [1.1, 1.61, 30.67], [3.06, 11.47, 41.37], [1.08, 11.46, 41.45], [1.08, 11.46, 39.21], [3.06, 11.46, 39.21], [3.06, 11.46, 37.05], [1.08, 11.46, 37.05], [1.08, 11.45, 34.85], [3.06, 11.46, 34.97], [3.06, 11.42, 32.48], [1.08, 11.44, 32.73], [1.05, 11.49, 30.07], [3.05, 11.41, 30.51], [3.06, 3.6, 41.37], [1.08, 3.59, 41.45], [1.08, 3.59, 39.21], [3.06, 3.59, 39.21], [3.06, 3.6, 37.05], [1.08, 3.6, 37.05], [1.08, 3.6, 34.83], [3.06, 3.59, 34.88], [3.06, 3.6, 32.65], [1.08, 3.6, 32.69], [1.07, 3.6, 30.57], [3.06, 3.6, 30.64]], "largest_force_eV_per_A": 0.048}, "notes_on_the_results": {"warnings": ["The joined cell has rearranged, moving an atom of S in Cu₂S by 2.2 Å, and another search could end elsewhere.", "Alone, the slab of Cu₂S has rearranged, moving an atom of Cu by 1.2 Å. Its bare levels are that slab's, and the work is measured against it."]}, "run_times": ["structure search with the learned potential PET-MAD and D3 (144 atoms): 446 s on 16 vCPUs (AMD EPYC).", "r²SCAN+rVV10 potentials and edges of a bulk crystal in our DFT code (12 atoms): 11 s on 16 vCPUs (Intel Xeon).", "HSE06 band edges of a bulk crystal in our DFT code (12 atoms): 13 s on 16 vCPUs (AMD EPYC).", "r²SCAN+rVV10 relaxation of a slab in our DFT code, 6 runs (72 to 144 atoms): 50 to 1,938 s each on 16 vCPUs (AMD EPYC, Intel Xeon).", "r²SCAN+rVV10 single point of a slab in our DFT code, 5 runs (72 to 144 atoms): 52 to 749 s each on 16 vCPUs (AMD EPYC)."]}